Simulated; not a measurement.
{"property": "nucleation of a metal on a surface: a small cluster, flat against heaped", "metal": "Ti", "atoms": 6, "substrate": "bare GaN(10-10)", "series": ["Ti clusters on bare GaN(10-10), by the number of atoms", "Clusters of 6 atoms on bare GaN(10-10), by the metal", "Clusters of 6 Ti atoms, by the substrate"], "slab": "The slab was cut from the bulk crystal, with 4 bilayers and a bare, relaxed back. The lowest 2 are held. Its cell has 96 atoms.", "method": "Plane-wave PAW DFT, with a dipole correction, a 2×2 k-mesh and 0.03 eV of Gaussian smearing, from which the energies are extrapolated to none. r²SCAN+rVV10 (cutoff 510 eV) chose the structures. PBEsol (510 eV) and rev-vdW-DF2 (510 eV) relaxed those again wherever they give a value, with no wider search. All are on r²SCAN+rVV10's lattice. HSE06+D3(BJ) (510 eV) gives single points on r²SCAN+rVV10's structures. In the DFT code each final energy had a search for lower electronic states with collinear spins, which doesn't try every magnetic order. There is no spin–orbit, zero-point or thermal term, and no vibrations were calculated. The free atom is in each method's lowest state, which needn't be the real atom's.", "search": "The learned potentials PET-MAD-S v1.6.0 and PET-OMat-S v1.0.0 (with D3) and a third one relaxed 510 random, grown and altered starts, and any that split or came within 4.3 Å of its periodic image was dropped. r²SCAN+rVV10 at 450 eV on a 1×1 k-mesh shifted off Γ began to relax 25 of their low structures, and went on with 5, of which 3 had the full settings. A potential also chose some of the relaxations' steps, but every structure here ends on DFT's own forces (at most 0.06 eV/Å, or 0.08 in the other relaxed methods).", "definitions": "A cluster is heaped if an atom sits on top of others, or stands over 1.2 Å above one and clearly further from the slab, so an upright one counts. Any other is called flat, and can be tilted, puckered or even three-dimensional. Either may be a saddle. One under which a bond of the slab has parted counts apart, as reacted. Reactions, alloying and defects weren't searched for. But for their difference, the energies are of the lower of flat and heaped, and a positive binding is a gain.", "known_errors": "This method missed our own marks against measurements. In r²SCAN+rVV10, dimers' binding on metals had a median error of 47% (0.09 eV; always guessing the measured median gives 34%), too strong in 6 of 14, with the right sign in 10 of 11 changes over 0.1 eV. Lone atoms' binding, nearly all on metals, had a median error of 26% (0.53 eV; always guessing the measured median gives 15%), too strong in 21 of 26, with the right sign in 48 of 62 changes over 0.1 eV. Whether the flat cluster of six is the lower gave the observed wetting in 50 of 59 pairs, and wrongly said 'wets' in 9 and 'does not wet' in 0, while guessing that metals alone are wetted gets 50. No nitride, silica or passivated face was among these. A search of twice the effort from another seed, on 25 random pairs of this sort, ended over 0.1 eV lower for 8 of 129 structures and as much higher for 1 (by at most 1.2 eV, or 11% of that one's binding against free atoms). It found 6 forms that the first hadn't, and missed 3. With a denser mesh (and a metal one layer thicker) or a wider sheet, the binding per atom of 12 clusters of four against free atoms moved by at most 0.09 eV (2%). Heaped less flat moved by at most 0.11 eV (10% of its mean size), but for one case whose new search missed the lowest heap, by 2.0 eV.", "doubts": ["Some of these results are doubtful; see the notes after them."], "energies_eV": {"heaped less flat, for the whole cluster (positive if flat is lower)": {"r²SCAN+rVV10": -0.37, "PBEsol": -0.9, "rev-vdW-DF2": -0.36, "HSE06+D3(BJ)": -0.47}, "binding per atom, against lone adatoms": {"r²SCAN+rVV10": -0.02, "PBEsol": 0.16, "rev-vdW-DF2": -0.05, "HSE06+D3(BJ)": 0.09}, "binding of the last atom, against a lone adatom": {"r²SCAN+rVV10": 0.1, "PBEsol": 0.55, "rev-vdW-DF2": 0.08}, "energy per atom over the bulk metal": {"r²SCAN+rVV10": 0.5, "PBEsol": 0.7, "rev-vdW-DF2": 0.58}, "binding per atom, against free atoms": {"r²SCAN+rVV10": 4.37, "PBEsol": 5.12, "rev-vdW-DF2": 4.8, "HSE06+D3(BJ)": 4.24}, "binding against two clusters, of 4 and 2 atoms": {"r²SCAN+rVV10": -0.42, "HSE06+D3(BJ)": -0.27}, "binding against two clusters, of 3 and 3 atoms": {"r²SCAN+rVV10": -0.69, "PBEsol": 0.02, "rev-vdW-DF2": -0.7}}, "agreement_on_the_sign": {"heaped less flat, for the whole cluster (positive if flat is lower)": "all 4 methods agree", "binding per atom, against lone adatoms": "the methods disagree"}, "reacted_over_the_lowest_intact_in_r²SCAN+rVV10_eV": -5.23, "structures_in_r²SCAN+rVV10": {"surface_cell_ang": [[10.85, 0.0], [-4.94, 9.09]], "flat": {"shape": "planar", "raised_atoms": 0, "distances_between_neighbours_ang": [2.78, 2.93, 2.94, 2.99, 3.09], "each_atom's_nearest_in_the_slab_ang": ["N 1.89, N 2.16", "N 1.99", "N 1.84", "N 1.90", "N 1.88", "N 1.81"], "heights_over_the_clean_slab's_highest_atom_but_H_ang": [1.39, 1.71, 1.64, 1.71, 1.71, 1.65], "largest_move_of_a_slab_atom_but_H_ang": 0.63, "bader_charge_e": 5.21, "atoms'_Hirshfeld_moments_muB": [1.4, 1.9, 0.9, 1.4, 1.2, 1.3], "moment_of_the_cell_muB": 8.0, "highest_filled_and_lowest_empty_level_on_the_mesh_from_the_vacuum_eV": [-3.33, -3.0], "binding_within_the_cluster_lifted_off_and_frozen_eV": 5.69, "binding_of_that_frozen_cluster_to_the_slab_eV": 20.18, "distance_to_its_periodic_image_ang": 4.4, "atoms_from_its_middle_ang": ["Ti -5.49 -4.16 -0.25", "Ti -4.23 -1.52 0.08", "Ti 3.80 2.10 0.01", "Ti 6.22 3.77 0.08", "Ti -1.58 -0.68 0.07", "Ti 1.29 0.48 0.02"], "nearest_slab_atoms_ang": ["N 1.32 0.29 -1.79", "N 4.13 1.73 -1.76", "N -1.42 -1.38 -1.67", "N -6.90 -4.32 -1.49", "N 6.99 3.18 -1.55", "N -4.28 -2.82 -1.44", "Ga -6.00 -6.35 -1.48", "Ga -5.79 -0.03 -1.47", "Ga -5.96 -2.95 -2.58", "Ga 2.31 -1.56 -1.39", "Ga -3.13 -4.73 -1.44", "Ga 5.48 5.95 -1.40", "Ga -2.95 1.33 -1.36", "Ga -3.14 -1.55 -2.57", "Ga 5.30 3.07 -2.58", "Ga -0.40 0.00 -2.61", "Ga 2.43 1.58 -2.67", "N -4.39 -5.83 -2.58", "N -4.09 0.15 -2.54", "Ga 8.12 4.56 -2.43", "N 4.33 4.76 -2.55"]}, "heaped": {"shape": "three-dimensional", "raised_atoms": 1, "distances_between_neighbours_ang": [2.65, 2.68, 2.71, 2.78, 2.94, 2.94, 3.0, 3.13, 3.53], "each_atom's_nearest_in_the_slab_ang": ["N 2.36, N 2.42, N 2.49, Ga 2.57, Ga 2.60, Ga 2.63", "Ga 2.73, Ga 3.02", "N 1.84", "N 2.13, N 2.14", "N 2.05, N 2.08", "N 1.87"], "heights_over_the_clean_slab's_highest_atom_but_H_ang": [1.27, 2.39, 1.72, 1.49, 1.47, 1.77], "largest_move_of_a_slab_atom_but_H_ang": 0.65, "bader_charge_e": 4.86, "atoms'_Hirshfeld_moments_muB": [-1.2, 2.0, 1.2, 1.6, 1.9, 0.1], "moment_of_the_cell_muB": 6.0, "highest_filled_and_lowest_empty_level_on_the_mesh_from_the_vacuum_eV": [-3.75, -3.3], "binding_within_the_cluster_lifted_off_and_frozen_eV": 9.01, "binding_of_that_frozen_cluster_to_the_slab_eV": 17.24, "distance_to_its_periodic_image_ang": 5.1, "atoms_from_its_middle_ang": ["Ti 2.15 0.31 -0.41", "Ti -0.53 -0.17 0.71", "Ti -1.32 -2.92 0.03", "Ti 0.63 3.04 -0.19", "Ti -2.15 1.90 -0.22", "Ti 1.22 -2.15 0.08"], "nearest_slab_atoms_ang": ["N -1.30 -3.21 -1.79", "N 1.60 -1.68 -1.69", "N -3.58 1.32 -1.55", "N -0.91 2.79 -1.64", "N 1.76 4.24 -1.55", "N 1.78 1.17 -2.58", "N 4.27 -0.23 -1.60", "Ga 2.74 -0.51 -2.77", "Ga 2.63 -3.69 -1.41", "Ga -0.01 0.95 -1.73", "Ga -2.66 2.61 -2.69", "Ga 2.92 2.60 -1.44", "Ga -0.20 -4.96 -1.38", "Ga 0.18 4.13 -2.64", "Ga -2.65 -0.51 -1.43", "Ga -0.13 -1.92 -2.62", "Ga -3.07 -3.53 -2.50"]}, "reacted": {"shape": "three-dimensional", "distances_between_neighbours_ang": [2.62, 2.79, 3.02, 3.18, 3.31], "each_atom's_nearest_in_the_slab_ang": ["N 1.94, N 2.00", "N 1.95, N 2.00, N 2.15", "N 1.93, N 1.94", "N 1.89", "N 1.88", "N 1.93, N 1.95, N 1.97"], "heights_over_the_clean_slab's_highest_atom_but_H_ang": [1.35, 0.12, 1.35, 1.67, 1.73, 0.0], "slab_bonds_parted": {"Ga–Ga": 8, "Ga–N": 6}, "largest_move_of_a_slab_atom_but_H_ang": 3.4, "bader_charge_e": 8.35, "atoms'_Hirshfeld_moments_muB": [1.4, 0.5, -0.5, 0.4, 0.0, 0.2], "moment_of_the_cell_muB": 2.0, "highest_filled_and_lowest_empty_level_on_the_mesh_from_the_vacuum_eV": [-4.14, -3.59], "distance_to_its_periodic_image_ang": 4.7, "atoms_from_its_middle_ang": ["Ti 2.66 2.71 0.32", "Ti 2.23 0.25 -0.92", "Ti 2.06 -2.83 0.31", "Ti -2.02 1.13 0.64", "Ti -4.24 -0.26 0.69", "Ti -0.70 -1.00 -1.04"], "nearest_slab_atoms_ang": ["N -4.47 -0.76 -1.11", "N -1.53 0.77 -1.15", "N 0.88 -0.66 -2.08", "N 0.91 -3.70 -0.97", "N 3.20 -1.83 -0.91", "N 1.34 2.20 -1.01", "N 3.77 0.76 -1.99", "N -1.81 -2.34 -1.92", "N 3.87 3.73 -0.91", "Ga 1.79 -2.39 -2.16", "Ga 2.24 3.69 -2.03", "Ga -2.02 -1.34 1.46", "Ga 0.52 -0.90 1.29", "Ga 4.95 1.95 -0.81", "Ga -3.45 -2.48 -0.79", "Ga 4.65 -0.96 -1.92", "Ga -3.05 3.46 -0.74", "Ga -3.36 0.64 -1.94", "Ga 4.56 -4.09 -0.62", "Ga -2.13 -1.70 -3.75", "Ga -0.87 -4.06 -1.77", "Ga -0.41 2.16 -1.92", "Ga 0.63 -0.09 -3.89", "Ga 3.46 1.37 -3.78"]}}, "states_in_HSE06+D3(BJ)": {"flat": {"moment_of_the_cell_muB": 4.0, "highest_filled_and_lowest_empty_level_on_the_mesh_from_the_vacuum_eV": [-3.4, -2.46]}, "heaped": {"moment_of_the_cell_muB": 6.0, "highest_filled_and_lowest_empty_level_on_the_mesh_from_the_vacuum_eV": [-3.91, -2.91]}, "clean slab": {"band_edges_from_the_vacuum_on_a_2x2_mesh_through_Gamma_eV": [-6.27, -3.46]}, "D3's_part_of_heaped_less_flat_which_can_jump_with_coordination_eV": -0.02}, "lone_adatom": {"binding_against_the_free_atom_eV": {"r²SCAN+rVV10": 4.39, "PBEsol": 4.96, "rev-vdW-DF2": 4.86, "HSE06+D3(BJ)": 4.15}, "in_r²SCAN+rVV10": {"each_atom's_nearest_in_the_slab_ang": ["N 1.87, N 2.01"], "heights_over_the_clean_slab's_highest_atom_but_H_ang": [1.3], "largest_move_of_a_slab_atom_but_H_ang": 0.61, "bader_charge_e": 1.32, "atoms'_Hirshfeld_moments_muB": [1.1], "moment_of_the_cell_muB": 2.0, "highest_filled_and_lowest_empty_level_on_the_mesh_from_the_vacuum_eV": [-4.19, -3.47]}}, "free_atom's_unpaired_electrons": {"r²SCAN+rVV10": 4.0, "PBEsol": 4.0, "rev-vdW-DF2": 3.5, "HSE06+D3(BJ)": 2.0}, "bulk_metal_cohesive_energy_eV": {"r²SCAN+rVV10": 4.88, "PBEsol": 5.82, "rev-vdW-DF2": 5.38}, "clean_slab_in_r²SCAN+rVV10": {"band_edges_from_the_vacuum_on_a_2x2_mesh_through_Gamma_eV": [-5.87, -3.91]}, "other_runs": "Those of the lone adatom, the clean slab and the other references are in this pair's record of two atoms, and each smaller cluster's in its own.", "notes_on_the_results": {"doubts": ["The lone adatom is only metastable. A separate search found one that stretches or opens a bond of the surface, and is more strongly bound by 1.34 eV in PBEsol (21% of its binding) and 1.65 eV in r²SCAN+rVV10 (27% of its binding).", "With 6 Ti a learned potential gave a lower structure that came too near its periodic image, such as an endless chain, so a larger cell may hold a lower and longer shape.", "With 2, 3, 4, 5 and 6 Ti a reacted structure lies lower in r²SCAN+rVV10, so the intact ones that the energies use are only metastable.", "The program questioned the state or energy of the flat cluster in HSE06+D3(BJ) (unconfirmed_state)."]}, "run_times": ["relaxations with a learned potential, and not DFT, 5 runs (102 atoms): 1 to 11 s each on one shared H100.", "search for a cluster's structures on the learned potential PET-MAD-S v1.6.0 (102 atoms): 909 s on 8 vCPUs (AMD EPYC).", "search for a cluster's structures on the learned potential PET-OMat-S v1.0.0 (102 atoms): 485 s on 8 vCPUs (Intel Xeon).", "r²SCAN+rVV10 points of a first look at a cluster, in the DFT code, 13 runs (102 atoms): 243 to 672 s each on 8 vCPUs (AMD EPYC 9755, Intel Xeon).", "r²SCAN+rVV10 points of a first look at a cluster (first steps chosen on PET-MAD-S v1.6.0, corrected to them), in the DFT code, 8 runs (102 atoms): 343 to 694 s each on 8 vCPUs (AMD EPYC 9755, Intel Xeon).", "r²SCAN+rVV10 points of a first look at a cluster (first steps chosen on PET-OMat-S v1.0.0, corrected to them), in the DFT code, 4 runs (102 atoms): 283 to 704 s each on 8 vCPUs (AMD EPYC 9755).", "r²SCAN+rVV10 points that relax a cluster (first steps chosen on PET-MAD-S v1.6.0, corrected to them), in the DFT code, 3 runs (102 atoms): 29 to 41 s each on one H100.", "r²SCAN+rVV10 points that relax a cluster (first steps chosen on PET-OMat-S v1.0.0, corrected to them), in the DFT code (102 atoms): 25 s on one H100.", "r²SCAN+rVV10 points that relax a cluster, in the DFT code (102 atoms): 38 s on one H100.", "r²SCAN+rVV10 points that relax a cluster, with the search for lower states (first steps chosen on PET-MAD-S v1.6.0, corrected to them), in the DFT code, 3 runs (102 atoms): 70 to 83 s each on one H100.", "PBEsol points that relax a cluster, with the search for lower states (first steps chosen on PET-MAD-S v1.6.0, corrected to them), in the DFT code, 2 runs (102 atoms): 61 to 81 s each on one H100.", "rev-vdW-DF2 points that relax a cluster, with the search for lower states (first steps chosen on PET-MAD-S v1.6.0, corrected to them), in the DFT code, 2 runs (102 atoms): 51 to 73 s each on one H100.", "HSE06+D3(BJ) single point of a cluster on its slab, with the search for lower states, in the DFT code, 2 runs (102 atoms): 213 to 477 s each on one H100.", "r²SCAN+rVV10 single points of a cluster lifted off its slab, with the search for lower states, in the DFT code, 2 runs (6 atoms): 54 to 77 s each on one H100."]}